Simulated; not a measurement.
{"property": "how strain changes a point defect's energies", "host": "germanium", "formula": "Ge", "defect": "As on a site of Ge", "symbol": "As_Ge", "method": "Plane-wave PAW DFT, in a supercell of 256 sites with one k-point away from Γ, Gaussian smearing of 0.01 eV and no symmetry, at 0 K and without vibrations, dispersion or spin–orbit coupling. Each charge starts from its own lowest site, structure and spin, which a search of many sites, rebonded shapes and random moves had found in r²SCAN and HSE06, without strain and with an older build. HSE06 relaxed the atoms to 0.005 eV/Å without strain, and to 0.01 at each strain of the series. DD-r²SCAN and r²SCAN each moved the atoms again, without strain. Each method has its own lattice and elastic constants, and its cutoff's middle is 390 eV in HSE06, 450 eV in DD-r²SCAN and 450 eV in r²SCAN. DD-r²SCAN is a dielectric-dependent global hybrid on r²SCAN, whose 5.8% of exact exchange is the inverse of r²SCAN's optical permittivity. Each relaxed cell was searched for lower electronic states. A strained one starts from the unstrained structure and magnetic order, so another form may come lower under strain. Dipoles come from the stress less the perfect supercell's, averaged over the defect's own symmetry. Charged formation energies have Kumagai and Oba's correction, with r²SCAN's static permittivity and its slope in the strain. Their dipoles take the band edge's own slope, in place of the program's estimated offset.", "known_error": "Against measurements, and as a share of their mean size, HSE06 missed the volumes of 12 dopants in Si, Ge, GaAs and diamond by 20% on average, the pressure shifts of 16 levels in Si, Ge, GaAs and InP by 19%, and the traceless dipoles of 6 defects in Si and diamond by 26%, with every clear sign right. Most of those levels' shifts are largely the band's own. No other host was checked, and so no oxide or nitride.", "definitions": "Strain and stress are positive in tension. The conventional cell's a lies along x and its b in the plane of x and y, and tensors are listed as xx, yy, zz, yz, xz and xy. The elastic dipole is minus the formation energy's slope in the strain, with the atoms' chemical potentials fixed. The relaxation volume is that energy's slope in the pressure, where 1 Å³ is 6.24 meV/GPa. It's the crystal's change of volume at a fixed number of sites. An atom's listed neighbours are only its nearest, and may leave out bonds that are over about a tenth longer. A charged defect's values depend on where its electrons go, and have the Fermi level tied to the valence band's top unless they name the conduction band. Where a strain splits either edge, dipoles and slopes take its mean, while the series takes the highest valence state and the lowest conduction one. Germanium's gap and conduction edge are taken at L, as in the real crystal, though a method can put Γ lower. Under biaxial strain the crystal is a film on the named plane with a free face, and under uniaxial stress a bar along the named direction with free sides, both by linear elasticity.", "notes": ["In this host relaxation volumes, and the slopes that follow from them, depend on the supercell's size. In r²SCAN a larger supercell changed 9 of 13 tested states' relaxation volumes in this host by 12 to 36%."], "host_crystal": {"space_group": "Fd-3m", "a_b_c_Å": {"HSE06": [5.686, 5.686, 5.686], "DD-r²SCAN": [5.667, 5.667, 5.667], "r²SCAN": [5.676, 5.676, 5.676]}, "volume_per_atom_Å3": {"HSE06": 22.98, "DD-r²SCAN": 22.75, "r²SCAN": 22.86}, "bulk_modulus_GPa": {"HSE06": 72, "DD-r²SCAN": 74, "r²SCAN": 72}, "elastic_constants_in_HSE06_GPa": {"C11": 128, "C12": 44, "C44": 68}, "band_gap_eV": {"HSE06": 0.74, "DD-r²SCAN": 0.67, "r²SCAN": 0.43}, "gap_under_pressure_meV_per_GPa": {"HSE06": 50.6, "DD-r²SCAN": 48.3, "r²SCAN": 46.5}, "dipole_to_add_per_unit_charge_for_the_conduction_band_in_HSE06_eV": [3.7, 3.7, 3.7, 0.0, 0.0, 0.0]}, "states": [{"charge": 1, "net_spin_μB": 0, "structure_in_HSE06": {"point_group_within_0.04_Å": "-43m", "in_words": "One As has 4 Ge at 2.50 Å, and lies on a site of Ge, which in the perfect crystal has 4 neighbours at a mean 2.46 Å.", "nearest_atoms_Å": ["As 0.00 0.00 0.00", "Ge -1.45 1.45 1.45", "Ge -1.45 -1.45 -1.45", "Ge 1.45 1.45 -1.45", "Ge 1.45 -1.45 1.45"]}, "Bader_charges_and_volumes_in_HSE06": "As -0.50 e and 27.1 Å³", "elastic_dipole_eV": {"HSE06": [1.0, 1.0, 1.0, 0.0, 0.0, 0.0], "DD-r²SCAN": [1.2, 1.2, 1.2, 0.0, 0.0, 0.0], "r²SCAN": [1.3, 1.3, 1.3, 0.0, 0.0, 0.0]}, "relaxation_volume_Å3": {"HSE06": 2.2, "DD-r²SCAN": 2.6, "r²SCAN": 2.8}, "relaxation_volume_with_the_Fermi_level_at_the_conduction_band_Å3": {"HSE06": 10.3, "DD-r²SCAN": 10.3, "r²SCAN": 10.3}, "slopes_of_the_formation_energy": {"meV_per_%_of_biaxial_strain": {"(0 0 1)": {"HSE06": -13, "DD-r²SCAN": -15, "r²SCAN": -16}}, "meV_per_%_of_strain_under_uniaxial_stress": {"[1 1 0]": {"HSE06": -6, "DD-r²SCAN": -8, "r²SCAN": -8}}}}], "agreement_of_the_methods": "Each of the defect's volumes and slopes has 3 methods. Of the 4 that aren't close to zero, they agree on every sign, and their range is a median 22% of the largest size. With r²SCAN in a supercell of 440 sites with its own shape and k-point, the relaxation volume of the charge +1 is 2.8 Å³ against 2.8, which differs by 0% of the host's volume per atom. Its dipole's components change by up to 0.0 eV and its principal values by 0.0, of at most 1.3.", "series_in_HSE06": {"hydrostatic_pressure": {"volume_change_%": [-1.5, 0.0, 1.5], "pressure_GPa": [1.13, 0.0, -1.04], "band_gap_eV": [0.796, 0.74, 0.686], "charge_+1": {"change_in_formation_energy_meV": [14, 0, -14], "the_same_at_the_conduction_band_meV": [70, 0, -68], "mean_distance_from_As_to_its_4_nearest_Ge_Å": [2.492, 2.505, 2.517]}}, "biaxial_strain_on_(0 0 1)": {"strain_%": [-2.0, -1.0, 0.0, 1.0, 2.0], "stress_GPa": [-3.05, -1.47, 0.0, 1.36, 2.62], "volume_change_per_unit_strain": 1.3, "band_gap_eV": [0.715, 0.735, 0.74, 0.598, 0.45], "rise_of_the_valence_top_beyond_its_mean_slope_meV": [101, 48, 0, 91, 179], "what_spin–orbit_coupling_would_add_to_that_rise_meV": [1, 0, 0, -35, -54], "charge_+1": {"change_in_formation_energy_meV": [123, 60, 0, 78, 151], "the_same_at_the_conduction_band_meV": [98, 54, 0, -65, -139], "mean_distance_from_As_to_its_4_nearest_Ge_Å": [2.482, 2.494, 2.505, 2.516, 2.528]}}, "uniaxial_stress_along_[1 1 0]": {"strain_%": [-1.0, 0.0, 1.0], "stress_GPa": [-1.42, 0.0, 1.35], "volume_change_per_unit_strain": 0.64, "band_gap_eV": [0.639, 0.74, 0.616], "rise_of_the_valence_top_beyond_its_mean_slope_meV": [68, 0, 44], "what_spin–orbit_coupling_would_add_to_that_rise_meV": [-27, 0, -12], "charge_+1": {"change_in_formation_energy_meV": [74, 0, 37], "the_same_at_the_conduction_band_meV": [-28, 0, -87], "mean_distance_from_As_to_its_4_nearest_Ge_Å": [2.499, 2.505, 2.51]}}}, "run_times": ["HSE06 relaxation and search for lower states of the perfect supercell, in the DFT code (256 atoms): 84 s on one H200.", "HSE06 relaxation and search for lower states, in the DFT code (256 atoms): 84 s on one H200.", "HSE06 relaxations and searches for lower states under strain of the perfect supercell, in the DFT code, 3 runs (256 atoms): 146 to 266 s each on one H200.", "HSE06 relaxations and searches for lower states under strain, in the DFT code (256 atoms): 596 s on one H200.", "DD-r²SCAN relaxation and search for lower states of the perfect supercell, in the DFT code (256 atoms): 108 s on one H200.", "DD-r²SCAN relaxation and search for lower states, in the DFT code (256 atoms): 106 s on one H200.", "r²SCAN relaxation and search for lower states of the perfect supercell, in the DFT code, 2 runs (256 to 440 atoms): 252 to 864 s each on 32 vCPUs (AMD EPYC).", "r²SCAN relaxation and search for lower states, in the DFT code, 2 runs (256 to 440 atoms): 244 to 812 s each on 32 vCPUs (AMD EPYC)."]}